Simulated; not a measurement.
{"material": "R-3m Bi₂Te₃(0001) on P-42₁m BaTe₃(100)", "family": "junctions of semiconductors and insulators", "design": {"substrate": "BaTe3", "film": "Bi2Te3", "fit": 1}, "method": "One abrupt interface between two stoichiometric slabs in vacuum, at 0 K, with the film strained to the substrate. Indices are on the axes of each space group's standard setting. Each crystal was relaxed beforehand in r²SCAN+rVV10 in VASP. The learned potential PET-MAD ranked its faces and endings, and with D3 chose the arrangement, and but for magnetic metals and some other magnets set the film's thinning and inner displacements and each slab's far face, which DFT holds as they are. r²SCAN+rVV10 in our DFT code (PAW, 480 eV, dipole correction) relaxed up to 6 Å on each side of the interface, and the same atoms of each slab alone, for up to three pairs of endings. The values are those of the pair with the highest work of separation less the cost of its two cuts, which is the potential's less what the bare slabs gain in DFT. Band edges are those of the unstrained bulk crystals in HSE06, plus any spin–orbit shift, lined up by the atoms' potentials in each slab's middle, and followed to the interface along any field there. The spin–orbit shifts of Bi₂Te₃ are HSE06's own, on that build. They're how far the whole zone's edges move, against the mean potential, when the coupling is turned on. The spin–orbit shifts of BaTe₃ are from r²SCAN in VASP.", "check_against_measurements": {"summary": "The valence offsets were compared with published measurements on 103 pairs, whatever face was measured, and the conduction offsets on 40, many of them derived from measured gaps. They were 0.91 and 0.93 eV off (root mean square). Half of the valence offsets were within 0.38 eV, but 19 missed by over 1 eV, and the worst by 3.9 eV. Sorted afterwards, those with a face that is said to be made neutral by a partly filled plane, or with a warning of a field, did no better than predicting no change, and those with a gap of over 6 eV were about 1.2 eV off. The work and the dipole are unchecked. About a fifth of the library was added after this comparison: most of its magnets, ordered alloys and semimetals, every crystal of over 24 atoms, and those with Pr, Nd or a noble gas.", "properties": {"valence offset": {"bar": "missed, with a mean error in a change of 0.92 eV, against a bar of 0.35 and 1.76 for predicting no change", "least_change_taken_as_resolved": "0.95 eV"}, "conduction offset": {"bar": "missed, with a mean error in a change of 0.70 eV, against a bar of 0.35 and 1.42 for predicting no change", "least_change_taken_as_resolved": "0.95 eV"}}}, "known_limit": "Our DFT code often warns that a k-mesh, which is shifted off Γ, lacks the crystal's symmetry. For 107 bulk crystals with that warning, the HSE06 gaps were within 0.1 eV of VASP's. Its effect on the slabs is untested.", "warnings": ["Nothing tests how far the two crystals would react in time, or whether this interface could be grown. Other faces, endings or oxygen contents can give very different values."], "caution": "Some of these results are doubtful; see the notes after them.", "substrate": {"formula": "BaTe3", "space_group": "P-42_1m", "lattice_lengths_A": [7.971, 7.971, 4.426], "face": "(100)", "cells_in_the_ending": 1, "outer_planes_before_relaxing": "Te, BaTe at 1.6 Å", "on_the_relaxed_bare_face": "each element's outermost atom lies at a depth of 0.0 Å for Te and 2.0 Å for Ba", "hse06_gap_eV": 1.37, "r2scan_rvv10_gap_without_spin_orbit_coupling_eV": 1.07, "spin_orbit_coupling_included": true, "bare_ionisation_energy_eV": 5.68, "bare_electron_affinity_eV": 4.3}, "film": {"formula": "Bi2Te3", "space_group": "R-3m", "lattice_lengths_A": [4.393, 4.393, 31.582], "face": "(0001)", "cells_in_the_ending": 1, "outer_planes_before_relaxing": "Te, Bi at 1.7 Å", "on_the_relaxed_bare_face": "each element's outermost atom lies at a depth of 0.0 Å for Te and 1.6 Å for Bi", "note": "The lattice lengths are the unstrained crystal's, and the bare levels the strained film's.", "hse06_gap_eV": 0.08, "r2scan_rvv10_gap_without_spin_orbit_coupling_eV": 0.72, "spin_orbit_coupling_included": true, "bare_ionisation_energy_eV": 5.42, "bare_electron_affinity_eV": 5.34}, "fit": "2 cells of Bi₂Te₃(0001) on 1 of BaTe₃(100), with [1-210] along [001], in 35.3 Å² and 54 atoms; the film is strained by +4.8% and +0.8% in the plane and −3.4% along its normal", "values": {"valence_offset_eV": 0.12, "conduction_offset_eV": -1.17, "work_of_separation_J_per_m2": 0.3, "shortest_distance_across_A": 3.38, "interface_dipole_eV": -0.13, "alignment": "between types I and II, as the two valence edges are nearly level"}, "standard_errors": {}, "definitions": {"valence_offset_eV": "The film's valence edge less the substrate's.", "conduction_offset_eV": "The film's conduction edge less the substrate's.", "work_of_separation_J_per_m2": "The energy to part the interface into two relaxed slabs, with the film still strained.", "shortest_distance_across_A": "The shortest distance between an atom of the substrate and one of the film.", "interface_dipole_eV": "How far joining raises the film's levels against the substrate's, from where a common vacuum level puts them."}, "search": ["the learned potential PET-MAD, with D3's dispersion, relaxed 32 placings, and has a work of separation of 0.29 J/m² for this one", "BaTe₃ ends, before relaxing and in one cell of its face, in Te, BaTe at 1.6 Å", "Bi₂Te₃ ends, before relaxing and in one cell of its face, in Te, Bi at 1.7 Å"], "other_endings": [], "bonding": "shortest distance across 3.38 Å (Te–Te, the film's atom first); contacts within 1.17 times their covalent radii and 0.7 Å of both atoms' shortest: none", "structure": {"cell_A": [[4.426, 0.0, 0.0], [0.0, 7.971, 0.0], [0.0, 0.0, 67.2]], "symbols": "Te Ba Te Te Te Ba Te Te Te Ba Te Te Te Ba Te Te Te Ba Te Te Te Ba Te Te Te Bi Te Bi Te Te Bi Te Bi Te Te Bi Te Bi Te Te Bi Te Bi Te Te Bi Te Bi Te Te Bi Te Bi Te", "substrate_atoms": 24, "positions_from_the_learned_potential_A": [[2.18, 1.98, 7.1], [0.0, 3.97, 9.1], [3.93, 0.34, 8.54], [2.25, 6.57, 10.16], [2.22, 2.36, 11.23], [0.0, 0.0, 12.78], [0.54, 3.99, 12.78], [2.2, 5.59, 14.38], [2.23, 1.6, 15.16], [0.0, 3.99, 16.76], [3.89, 0.0, 16.76], [2.23, 6.37, 18.36], [2.2, 2.38, 19.15], [0.0, 0.0, 20.75], [0.54, 3.99, 20.75], [2.2, 5.59, 22.35], [2.23, 1.6, 23.13], [0.0, 3.99, 24.73], [3.89, 0.0, 24.73], [2.19, 6.37, 26.3], [2.18, 2.47, 27.24], [4.41, 0.02, 28.51], [0.35, 4.15, 28.76], [2.26, 5.74, 30.16], [2.05, 5.98, 60.1], [4.27, 4.62, 58.45], [2.05, 3.25, 56.43], [2.05, 5.85, 54.46], [4.26, 4.5, 52.8], [2.05, 3.25, 49.9], [4.26, 1.91, 48.25], [4.26, 4.54, 46.27], [2.05, 3.2, 44.29], [4.26, 1.85, 42.64], [4.26, 4.58, 39.74], [2.05, 3.24, 38.08], [2.06, 5.74, 36.09], [4.29, 4.4, 34.1], [2.09, 2.98, 32.45], [4.27, 2.0, 60.1], [2.06, 0.63, 58.45], [4.26, 7.24, 56.43], [4.27, 1.87, 54.46], [2.05, 0.52, 52.8], [4.26, 7.24, 49.9], [2.05, 5.89, 48.25], [2.05, 0.56, 46.27], [4.27, 7.18, 44.29], [2.05, 5.83, 42.64], [2.05, 0.6, 39.74], [4.26, 7.22, 38.08], [4.25, 1.92, 36.12], [2.07, 0.52, 34.15], [4.25, 7.2, 32.5]], "relaxed_positions_A": [[2.18, 1.98, 7.1], [0.0, 3.97, 9.1], [3.93, 0.34, 8.54], [2.25, 6.57, 10.16], [2.22, 2.36, 11.23], [0.0, 0.0, 12.78], [0.54, 3.99, 12.78], [2.2, 5.59, 14.38], [2.23, 1.6, 15.16], [0.0, 3.99, 16.76], [3.89, 0.0, 16.76], [2.23, 6.37, 18.36], [2.2, 2.38, 19.15], [0.0, 0.0, 20.75], [0.54, 3.99, 20.75], [2.2, 5.59, 22.35], [2.23, 1.6, 23.13], [0.0, 3.99, 24.73], [3.89, 0.0, 24.73], [2.2, 6.37, 26.29], [2.16, 2.48, 27.22], [4.41, 0.01, 28.47], [0.41, 4.18, 28.75], [2.26, 5.78, 30.18], [2.05, 5.96, 60.15], [4.27, 4.6, 58.51], [2.05, 3.23, 56.49], [2.06, 5.83, 54.51], [4.27, 4.49, 52.86], [2.05, 3.24, 49.96], [4.26, 1.89, 48.3], [4.26, 4.52, 46.32], [2.06, 3.18, 44.34], [4.27, 1.83, 42.69], [4.26, 4.56, 39.79], [2.05, 3.22, 38.13], [2.06, 5.75, 36.12], [4.28, 4.39, 34.14], [2.08, 3.0, 32.47], [4.27, 1.98, 60.15], [2.06, 0.61, 58.51], [4.27, 7.22, 56.49], [4.27, 1.85, 54.51], [2.05, 0.5, 52.86], [4.26, 7.22, 49.96], [2.05, 5.87, 48.3], [2.05, 0.54, 46.32], [4.27, 7.16, 44.34], [2.05, 5.81, 42.69], [2.05, 0.58, 39.79], [4.26, 7.2, 38.13], [4.24, 1.89, 36.16], [2.08, 0.51, 34.15], [4.25, 7.17, 32.52]], "largest_force_eV_per_A": 0.023}, "notes_on_the_results": {"warnings": ["Spin–orbit coupling may close or invert Bi₂Te₃'s gap, so its edges may be out by a few tenths of an eV.", "The comparison with measurements had no search of the whole zone, and took every spin–orbit shift from r²SCAN, so it doesn't test how the edges of Bi₂Te₃ are found here."]}, "run_times": ["structure search with the learned potential PET-MAD and D3 (54 atoms): 133 s on 16 vCPUs (AMD EPYC).", "r²SCAN+rVV10 potentials and edges of a bulk crystal in our DFT code, 2 runs (5 to 8 atoms): 6 to 7 s each on 16 vCPUs (AMD EPYC).", "HSE06 band edges of a bulk crystal in our DFT code, 2 runs (5 to 8 atoms): 10 to 32 s each on 16 vCPUs (AMD EPYC, Intel Xeon).", "r²SCAN+rVV10 relaxation of a slab in our DFT code, 3 runs (24 to 54 atoms): 31 to 69 s each on 16 vCPUs (AMD EPYC).", "r²SCAN+rVV10 single point of a slab in our DFT code, 3 runs (24 to 54 atoms): 20 to 88 s each on 16 vCPUs (AMD EPYC).", "HSE06 band edges of BaTe₃, at listed points and over the zone, in our DFT code (8 atoms): 19 s on 16 vCPUs (AMD EPYC).", "HSE06 band edges of Bi₂Te₃, at listed points and over the zone, in our DFT code (5 atoms): 14 s on 16 vCPUs (AMD EPYC).", "HSE06 band edges of Bi₂Te₃ over the zone, without and with spin–orbit coupling, each started from r²SCAN, in our DFT code (5 atoms): 174 s on 16 vCPUs (Intel Xeon)."]}